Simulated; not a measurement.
{"property": "nucleation of a metal on a surface: a small cluster, flat against heaped", "metal": "Al", "atoms": 3, "substrate": "Si(111), with one CH₃ on each top Si atom", "series": ["Al clusters on Si(111), with one CH₃ on each top Si atom, by the number of atoms", "Clusters of 3 atoms on Si(111), with one CH₃ on each top Si atom, by the metal", "Clusters of 3 Al atoms, by the substrate"], "slab": "The slab was cut from the bulk crystal, with 3 bilayers and an H-capped back. The lowest bilayer and its H are held. Its cell has 99 atoms. A cluster on top may be only metastable, and bindings can't be compared between metals here.", "method": "Plane-wave PAW DFT, with a dipole correction, a 2×2 k-mesh and 0.03 eV of Gaussian smearing, from which the energies are extrapolated to none. r²SCAN+rVV10 (cutoff 510 eV) chose the structures. PBEsol (510 eV) and rev-vdW-DF2 (510 eV) relaxed those again wherever they give a value, with no wider search. All are on r²SCAN+rVV10's lattice. In the DFT code each final energy had a search for lower electronic states with collinear spins, which doesn't try every magnetic order. There is no spin–orbit, zero-point or thermal term, and no vibrations were calculated. The free atom is in each method's lowest state, which needn't be the real atom's.", "search": "The learned potentials PET-MAD-S v1.6.0 and PET-OMat-S v1.0.0 (with D3) and a third one relaxed 370 random, grown and altered starts, and any that split or came within 4.3 Å of its periodic image was dropped. r²SCAN+rVV10 at 450 eV on a 1×1 k-mesh shifted off Γ began to relax 16 of their low structures, and went on with 8, of which 4 had the full settings. A potential also chose some of the relaxations' steps, but every structure here ends on DFT's own forces (at most 0.06 eV/Å, or 0.08 in the other relaxed methods).", "definitions": "A cluster is heaped if an atom sits on top of others, or stands over 1.2 Å above one and clearly further from the slab, so an upright one counts. Any other is called flat, and can be tilted, puckered or even three-dimensional. Either may be a saddle. One under which a bond of the slab has parted counts apart, as reacted. Reactions, alloying and defects weren't searched for. But for their difference, the energies are of the lower of flat and heaped, and a positive binding is a gain.", "known_errors": "This method missed our own marks against measurements. In r²SCAN+rVV10, dimers' binding on metals had a median error of 47% (0.09 eV; always guessing the measured median gives 34%), too strong in 6 of 14, with the right sign in 10 of 11 changes over 0.1 eV. Lone atoms' binding, nearly all on metals, had a median error of 26% (0.53 eV; always guessing the measured median gives 15%), too strong in 21 of 26, with the right sign in 48 of 62 changes over 0.1 eV. Whether the flat cluster of six is the lower gave the observed wetting in 50 of 59 pairs, and wrongly said 'wets' in 9 and 'does not wet' in 0, while guessing that metals alone are wetted gets 50. No nitride, silica or passivated face was among these. A search of twice the effort from another seed, on 25 random pairs of this sort, ended over 0.1 eV lower for 8 of 129 structures and as much higher for 1 (by at most 1.2 eV, or 11% of that one's binding against free atoms). It found 6 forms that the first hadn't, and missed 3. With a denser mesh (and a metal one layer thicker) or a wider sheet, the binding per atom of 12 clusters of four against free atoms moved by at most 0.09 eV (2%). Heaped less flat moved by at most 0.11 eV (10% of its mean size), but for one case whose new search missed the lowest heap, by 2.0 eV.", "doubts": ["Some of these results are doubtful; see the notes after them."], "energies_eV": {"heaped less flat, for the whole cluster (positive if flat is lower)": {"r²SCAN+rVV10": -0.02, "PBEsol": -0.06, "rev-vdW-DF2": -0.01}, "binding per atom, against lone adatoms": {"r²SCAN+rVV10": 1.26, "PBEsol": 1.28, "rev-vdW-DF2": 1.13}, "binding of the last atom, against a lone adatom": {"r²SCAN+rVV10": 2.21, "PBEsol": 2.26, "rev-vdW-DF2": 1.94}, "energy per atom over the bulk metal": {"r²SCAN+rVV10": 2.25, "PBEsol": 2.27, "rev-vdW-DF2": 1.98}, "binding per atom, against free atoms": {"r²SCAN+rVV10": 1.49, "PBEsol": 1.54, "rev-vdW-DF2": 1.37}}, "agreement_on_the_sign": {"heaped less flat, for the whole cluster (positive if flat is lower)": "too close to tell, as a value is within 0.05 eV of zero", "binding per atom, against lone adatoms": "all 3 methods agree"}, "structures_in_r²SCAN+rVV10": {"surface_cell_ang": [[11.53, 0.0], [-5.77, 9.99]], "flat": {"shape": "planar", "raised_atoms": 0, "distances_between_neighbours_ang": [2.5, 2.52, 2.52], "each_atom's_nearest_in_the_slab_ang": ["H 3.53", "H 3.54", "H 3.54"], "heights_over_the_clean_slab's_highest_atom_but_H_ang": [3.77, 3.81, 3.78], "largest_move_of_a_slab_atom_but_H_ang": 0.01, "bader_charge_e": 0.06, "atoms'_Hirshfeld_moments_muB": [0.3, 0.3, 0.3], "moment_of_the_cell_muB": 1.0, "highest_filled_and_lowest_empty_level_on_the_mesh_from_the_vacuum_eV": [-4.07, -3.63], "binding_within_the_cluster_lifted_off_and_frozen_eV": 4.2, "binding_of_that_frozen_cluster_to_the_slab_eV": 0.26, "distance_to_its_periodic_image_ang": 9.0, "atoms_from_its_middle_ang": ["Al 0.06 1.45 -0.02", "Al -1.28 -0.68 0.02", "Al 1.22 -0.78 -0.01"], "nearest_slab_atoms_ang": ["H 0.93 0.92 -3.40", "H 0.37 -1.34 -3.40", "H -1.29 0.25 -3.39", "H 2.55 0.23 -3.41", "H -1.54 2.00 -3.41", "H -1.01 -2.43 -3.41", "H 0.62 3.55 -3.40"]}, "heaped": {"shape": "planar", "raised_atoms": 1, "distances_between_neighbours_ang": [2.5, 2.5, 2.55], "each_atom's_nearest_in_the_slab_ang": ["H 5.16", "H 3.26", "H 3.06, H 3.29"], "heights_over_the_clean_slab's_highest_atom_but_H_ang": [5.46, 3.33, 3.33], "largest_move_of_a_slab_atom_but_H_ang": 0.03, "bader_charge_e": 0.04, "atoms'_Hirshfeld_moments_muB": [0.3, 0.3, 0.3], "moment_of_the_cell_muB": 1.0, "highest_filled_and_lowest_empty_level_on_the_mesh_from_the_vacuum_eV": [-4.14, -3.41], "binding_within_the_cluster_lifted_off_and_frozen_eV": 4.2, "binding_of_that_frozen_cluster_to_the_slab_eV": 0.28, "distance_to_its_periodic_image_ang": 9.1, "atoms_from_its_middle_ang": ["Al -0.22 -0.07 1.42", "Al 0.49 -1.18 -0.71", "Al -0.27 1.25 -0.71"], "nearest_slab_atoms_ang": ["H -0.31 0.60 -3.70", "H -0.82 -1.64 -3.66", "H 1.33 -0.08 -3.67", "H 1.11 1.67 -3.67", "H 1.63 -2.72 -3.66", "C 0.71 0.73 -4.07"]}}, "lone_adatom": {"binding_against_the_free_atom_eV": {"r²SCAN+rVV10": 0.23, "PBEsol": 0.26, "rev-vdW-DF2": 0.24}, "in_r²SCAN+rVV10": {"each_atom's_nearest_in_the_slab_ang": ["H 2.68, H 3.00, H 3.06"], "heights_over_the_clean_slab's_highest_atom_but_H_ang": [2.86], "largest_move_of_a_slab_atom_but_H_ang": 0.03, "bader_charge_e": 0.05, "atoms'_Hirshfeld_moments_muB": [0.8], "moment_of_the_cell_muB": 1.0, "highest_filled_and_lowest_empty_level_on_the_mesh_from_the_vacuum_eV": [-3.26, -2.9]}}, "free_atom's_unpaired_electrons": {"r²SCAN+rVV10": 1.0, "PBEsol": 1.0, "rev-vdW-DF2": 1.0, "HSE06+D3(BJ)": 1.0}, "bulk_metal_cohesive_energy_eV": {"r²SCAN+rVV10": 3.74, "PBEsol": 3.81, "rev-vdW-DF2": 3.35}, "clean_slab_in_r²SCAN+rVV10": {"band_edges_from_the_vacuum_on_a_3x3_mesh_through_Gamma_eV": [-3.96, -2.72]}, "other_runs": "Those of the lone adatom, the clean slab and the other references are in this pair's record of two atoms, and each smaller cluster's in its own.", "notes_on_the_results": {"doubts": ["The lone adatom is only metastable. A separate search found one that stretches or opens a bond of the surface, and is more strongly bound by 0.65 eV in r²SCAN+rVV10 (74% of its binding), 0.54 eV in PBEsol (68% of its binding) and 0.40 eV in rev-vdW-DF2 (63% of its binding)."]}, "run_times": ["relaxations with a learned potential, and not DFT, 4 runs (102 atoms): 1 to 11 s each on one shared H100.", "search for a cluster's structures on the learned potential PET-MAD-S v1.6.0 (102 atoms): 504 s on 8 vCPUs (Intel Xeon).", "search for a cluster's structures on the learned potential PET-OMat-S v1.0.0 (102 atoms): 967 s on 8 vCPUs (AMD EPYC).", "r²SCAN+rVV10 points of a first look at a cluster, in the DFT code, 8 runs (102 atoms): 51 to 358 s each on 8 vCPUs (AMD EPYC, Intel Xeon).", "r²SCAN+rVV10 points of a first look at a cluster (first steps chosen on PET-MAD-S v1.6.0, corrected to them), in the DFT code, 3 runs (102 atoms): 201 to 379 s each on 8 vCPUs (AMD EPYC, Intel Xeon).", "r²SCAN+rVV10 points of a first look at a cluster (first steps chosen on PET-OMat-S v1.0.0, corrected to them), in the DFT code, 5 runs (102 atoms): 143 to 317 s each on 8 vCPUs (AMD EPYC, AMD EPYC 9755).", "r²SCAN+rVV10 points that relax a cluster (first steps chosen on PET-OMat-S v1.0.0, corrected to them), in the DFT code, 2 runs (102 atoms): 143 to 327 s each on 8 vCPUs (AMD EPYC).", "r²SCAN+rVV10 points that relax a cluster, with the search for lower states (first steps chosen on PET-OMat-S v1.0.0, corrected to them), in the DFT code (102 atoms): 668 s on 16 vCPUs (Intel Xeon).", "r²SCAN+rVV10 points that relax a cluster, with the search for lower states, in the DFT code, 3 runs (102 atoms): 782 to 1,174 s each on 16 vCPUs (AMD EPYC 9755, Intel Xeon, Intel Xeon Platinum 8488C).", "PBEsol points that relax a cluster, with the search for lower states, in the DFT code, 2 runs (102 atoms): 280 to 401 s each on 16 vCPUs (Intel Xeon).", "rev-vdW-DF2 points that relax a cluster, with the search for lower states, in the DFT code, 2 runs (102 atoms): 281 to 365 s each on 16 vCPUs (Intel Xeon 6975P-C, Intel Xeon Platinum 8488C).", "r²SCAN+rVV10 single points of a cluster lifted off its slab, with the search for lower states, in the DFT code, 2 runs (3 atoms): 302 to 319 s each on 8 vCPUs (AMD EPYC 9755)."]}